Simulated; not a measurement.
{"material": "F-43m AlSb(110) on R-3m CuAlO₂(01-12)", "family": "junctions of semiconductors and insulators", "design": {"substrate": "CuAlO2", "film": "AlSb", "fit": 1}, "method": "One abrupt interface between two stoichiometric slabs in vacuum, at 0 K, with the film strained to the substrate. Indices are on the axes of each space group's standard setting. Each crystal was relaxed beforehand in r²SCAN+rVV10 in VASP. The learned potential PET-MAD ranked its faces and endings, and with D3 chose the arrangement, and but for magnetic metals and some other magnets set the film's thinning and inner displacements and each slab's far face, which DFT holds as they are. r²SCAN+rVV10 in our DFT code (PAW, 480 eV, dipole correction) relaxed up to 6 Å on each side of the interface, and the same atoms of each slab alone, for up to three pairs of endings. The values are those of the pair with the highest work of separation less the cost of its two cuts, which is the potential's less what the bare slabs gain in DFT. Band edges are those of the unstrained bulk crystals in HSE06, plus any spin–orbit shift from r²SCAN in VASP, lined up by the atoms' potentials in each slab's middle, and followed to the interface along any field there.", "check_against_measurements": {"summary": "The valence offsets were compared with published measurements on 103 pairs, whatever face was measured, and the conduction offsets on 40, many of them derived from measured gaps. They were 0.91 and 0.93 eV off (root mean square). Half of the valence offsets were within 0.38 eV, but 19 missed by over 1 eV, and the worst by 3.9 eV. Sorted afterwards, those with a face that is said to be made neutral by a partly filled plane, or with a warning of a field, did no better than predicting no change, and those with a gap of over 6 eV were about 1.2 eV off. The work and the dipole are unchecked. About a fifth of the library was added after this comparison: most of its magnets, ordered alloys and semimetals, every crystal of over 24 atoms, and those with Pr, Nd or a noble gas.", "properties": {"valence offset": {"bar": "missed, with a mean error in a change of 0.92 eV, against a bar of 0.35 and 1.76 for predicting no change", "least_change_taken_as_resolved": "0.95 eV"}, "conduction offset": {"bar": "missed, with a mean error in a change of 0.70 eV, against a bar of 0.35 and 1.42 for predicting no change", "least_change_taken_as_resolved": "0.95 eV"}}}, "known_limit": "Our DFT code often warns that a k-mesh, which is shifted off Γ, lacks the crystal's symmetry. For 107 bulk crystals with that warning, the HSE06 gaps were within 0.1 eV of VASP's. Its effect on the slabs is untested.", "warnings": ["Nothing tests how far the two crystals would react in time, or whether this interface could be grown. Other faces, endings or oxygen contents can give very different values."], "substrate": {"formula": "CuAlO2", "space_group": "R-3m", "lattice_lengths_A": [2.834, 2.834, 16.945], "face": "(01-12)", "cells_in_the_ending": 1, "outer_planes_before_relaxing": "O, CuAl at 0.5 Å, O at 1.0 Å, O at 2.4 Å", "on_the_relaxed_bare_face": "each element's outermost atom lies at a depth of 0.0 Å for O, 0.5 Å for Cu and 0.6 Å for Al", "hse06_gap_eV": 3.5, "r2scan_rvv10_gap_without_spin_orbit_coupling_eV": 2.24, "spin_orbit_coupling_included": true, "bare_ionisation_energy_eV": 5.93, "bare_electron_affinity_eV": 2.43}, "film": {"formula": "AlSb", "space_group": "F-43m", "lattice_lengths_A": [6.165, 6.165, 6.165], "face": "(110)", "cells_in_the_ending": 1, "outer_planes_before_relaxing": "AlSb, AlSb at 2.2 Å", "on_the_relaxed_bare_face": "each element's outermost atom lies at a depth of 0.0 Å for Sb and 0.8 Å for Al", "note": "The lattice lengths are the unstrained crystal's, and the bare levels the strained film's.", "hse06_gap_eV": 1.55, "r2scan_rvv10_gap_without_spin_orbit_coupling_eV": 1.45, "spin_orbit_coupling_included": true, "bare_ionisation_energy_eV": 4.92, "bare_electron_affinity_eV": 3.37}, "fit": "2 cells of AlSb(110) on 3 of CuAlO₂(01-12), with [001] along [01-1-1], in 50.0 Å² and 140 atoms; the film is strained by −2.5% and −4.6% in the plane and +2.8% along its normal", "values": {"valence_offset_eV": 2.17, "conduction_offset_eV": 0.23, "work_of_separation_J_per_m2": 0.98, "shortest_distance_across_A": 1.92, "interface_dipole_eV": 1.17, "alignment": "staggered (type II), with the lower conduction edge in CuAlO₂ and the higher valence edge in AlSb"}, "standard_errors": {}, "definitions": {"valence_offset_eV": "The film's valence edge less the substrate's.", "conduction_offset_eV": "The film's conduction edge less the substrate's.", "work_of_separation_J_per_m2": "The energy to part the interface into two relaxed slabs, with the film still strained.", "shortest_distance_across_A": "The shortest distance between an atom of the substrate and one of the film.", "interface_dipole_eV": "How far joining raises the film's levels against the substrate's, from where a common vacuum level puts them."}, "search": ["the learned potential PET-MAD, with D3's dispersion, relaxed 32 placings, and has a work of separation of 0.93 J/m² for this one", "CuAlO₂ ends, before relaxing and in one cell of its face, in O, CuAl at 0.5 Å, O at 1.0 Å, O at 2.4 Å", "AlSb ends, before relaxing and in one cell of its face, in AlSb, AlSb at 2.2 Å"], "other_endings": [], "bonding": "shortest distance across 1.92 Å (Al–O, the film's atom first); contacts within 1.17 times their covalent radii and 0.7 Å of both atoms' shortest: Al–O 4.0 per nm² at 1.92 Å, Sb–Cu 6.0 per nm² at 2.66–2.94 Å, Sb–Al 2.0 per nm² at 2.98 Å", "structure": {"cell_A": [[0.0, 5.881, 0.0], [-8.503, 0.0, 0.0], [0.0, 0.0, 56.0]], "symbols": "O Cu Al O O Cu Al O O Cu Al O O Cu Al O O Cu Al O O Cu Al O O Cu Al O O Cu Al O O Cu Al O O Cu Al O O Cu Al O O Cu Al O O Cu Al O O Cu Al O O Cu Al O O Cu Al O O Cu Al O O Cu Al O O Cu Al O O Cu Al O O Cu Al O O Cu Al O O Cu Al O O Cu Al O Al Sb Al Sb Al Sb Al Sb Al Sb Al Sb Al Sb Al Sb Al Sb Al Sb Al Sb Al Sb Al Sb Al Sb Al Sb Al Sb Al Sb Al Sb Al Sb Al Sb Al Sb Al Sb", "substrate_atoms": 96, "positions_from_the_learned_potential_A": [[-4.25, 2.82, 6.96], [-4.25, 1.03, 7.45], [-5.67, 3.79, 7.52], [-4.25, 5.09, 7.87], [-5.67, 3.54, 9.36], [-5.67, 1.75, 9.83], [-4.25, 4.71, 9.8], [-5.67, 5.85, 10.31], [-4.25, 4.25, 11.65], [-4.25, 2.47, 12.16], [-5.67, 5.41, 12.16], [-4.25, 0.68, 12.68], [-5.67, 4.94, 14.0], [-5.67, 3.15, 14.52], [-4.25, 0.21, 14.52], [-5.67, 1.36, 15.04], [-4.25, 5.62, 16.36], [-4.25, 3.83, 16.88], [-5.67, 0.89, 16.88], [-4.25, 2.04, 17.4], [-5.67, 0.42, 18.72], [-5.67, 4.51, 19.24], [-4.25, 1.57, 19.24], [-5.65, 2.73, 19.78], [-4.25, 1.11, 21.12], [-4.25, 5.22, 21.7], [-5.66, 2.27, 21.61], [-4.25, 3.44, 22.23], [-5.71, 1.81, 23.47], [-5.63, 5.82, 23.92], [-4.25, 2.87, 24.12], [-5.77, 3.96, 24.74], [-1.42, 2.82, 6.96], [-1.42, 1.03, 7.45], [-2.83, 3.79, 7.52], [-1.42, 5.09, 7.87], [-2.84, 3.54, 9.36], [-2.83, 1.75, 9.83], [-1.42, 4.71, 9.8], [-2.83, 5.85, 10.31], [-1.42, 4.25, 11.65], [-1.42, 2.47, 12.16], [-2.83, 5.41, 12.16], [-1.42, 0.68, 12.68], [-2.83, 4.94, 14.0], [-2.83, 3.15, 14.52], [-1.42, 0.21, 14.52], [-2.83, 1.36, 15.04], [-1.42, 5.62, 16.36], [-1.42, 3.83, 16.88], [-2.83, 0.89, 16.88], [-1.42, 2.04, 17.4], [-2.83, 0.42, 18.72], [-2.83, 4.51, 19.24], [-1.42, 1.57, 19.24], [-2.85, 2.73, 19.78], [-1.43, 1.11, 21.08], [-1.43, 5.22, 21.59], [-2.84, 2.27, 21.61], [-1.43, 3.43, 22.08], [-2.79, 1.81, 23.46], [-2.87, 5.82, 23.93], [-1.37, 2.97, 23.87], [-2.73, 3.96, 24.74], [-7.09, 2.82, 6.96], [-7.09, 1.03, 7.45], [-0.0, 3.79, 7.52], [-7.09, 5.09, 7.87], [-0.0, 3.54, 9.36], [-8.5, 1.75, 9.83], [-7.09, 4.71, 9.8], [-0.0, 5.85, 10.31], [-7.09, 4.25, 11.65], [-7.09, 2.47, 12.16], [0.0, 5.41, 12.16], [-7.09, 0.68, 12.68], [-8.5, 4.94, 14.0], [0.0, 3.15, 14.52], [-7.09, 0.21, 14.52], [0.0, 1.36, 15.04], [-7.09, 5.62, 16.36], [-7.09, 3.83, 16.88], [-8.5, 0.89, 16.88], [-7.09, 2.04, 17.4], [0.0, 0.42, 18.72], [0.0, 4.51, 19.24], [-7.09, 1.57, 19.24], [-8.5, 2.73, 19.75], [-7.07, 1.11, 21.08], [-7.07, 5.22, 21.59], [-8.5, 2.25, 21.56], [-7.07, 3.43, 22.08], [-8.5, 1.76, 23.37], [-8.5, 5.8, 23.89], [-7.13, 2.97, 23.87], [-8.5, 3.97, 24.42], [-2.13, 5.4, 48.18], [-4.25, 0.76, 49.04], [-4.24, 1.9, 46.62], [-2.11, 3.45, 46.43], [-2.12, 4.9, 44.22], [-4.24, 0.55, 44.3], [-4.24, 1.93, 42.02], [-2.11, 3.45, 42.02], [-2.11, 4.87, 39.78], [-4.24, 0.51, 39.78], [-4.24, 1.93, 37.54], [-2.11, 3.45, 37.54], [-2.11, 4.87, 35.3], [-4.24, 0.51, 35.3], [-4.24, 1.93, 33.06], [-2.11, 3.45, 33.06], [-2.08, 4.85, 30.8], [-4.24, 0.45, 30.88], [-4.25, 1.9, 28.7], [-2.15, 3.45, 28.56], [-2.27, 4.92, 26.33], [-4.24, 0.82, 26.32], [-6.38, 5.4, 48.18], [-8.5, 0.76, 49.04], [-8.49, 1.9, 46.62], [-6.37, 3.45, 46.43], [-6.37, 4.9, 44.22], [-8.49, 0.55, 44.3], [-8.49, 1.93, 42.02], [-6.37, 3.45, 42.02], [-6.37, 4.87, 39.78], [-8.49, 0.51, 39.78], [-8.49, 1.93, 37.54], [-6.37, 3.45, 37.54], [-6.37, 4.87, 35.3], [-8.49, 0.51, 35.3], [-8.49, 1.93, 33.06], [-6.37, 3.45, 33.06], [-6.4, 4.85, 30.8], [-8.49, 0.54, 30.82], [-8.5, 1.95, 28.56], [-6.34, 3.45, 28.56], [-6.22, 4.92, 26.33], [-8.49, 0.45, 26.46]], "relaxed_positions_A": [[-4.25, 2.82, 6.96], [-4.25, 1.03, 7.45], [-5.67, 3.79, 7.52], [-4.25, 5.09, 7.87], [-5.67, 3.54, 9.36], [-5.67, 1.75, 9.83], [-4.25, 4.71, 9.8], [-5.67, 5.85, 10.31], [-4.25, 4.25, 11.65], [-4.25, 2.47, 12.16], [-5.67, 5.41, 12.16], [-4.25, 0.68, 12.68], [-5.67, 4.94, 14.0], [-5.67, 3.15, 14.52], [-4.25, 0.21, 14.52], [-5.67, 1.36, 15.04], [-4.25, 5.62, 16.36], [-4.25, 3.83, 16.88], [-5.67, 0.89, 16.88], [-4.25, 2.04, 17.4], [-5.67, 0.42, 18.72], [-5.67, 4.51, 19.24], [-4.25, 1.57, 19.24], [-5.65, 2.73, 19.77], [-4.25, 1.1, 21.1], [-4.25, 5.2, 21.69], [-5.66, 2.26, 21.62], [-4.25, 3.42, 22.24], [-5.71, 1.77, 23.46], [-5.68, 5.78, 23.91], [-4.25, 2.82, 24.13], [-5.77, 3.93, 24.74], [-1.42, 2.82, 6.96], [-1.42, 1.03, 7.45], [-2.83, 3.79, 7.52], [-1.42, 5.09, 7.87], [-2.84, 3.54, 9.36], [-2.83, 1.75, 9.83], [-1.42, 4.71, 9.8], [-2.83, 5.85, 10.31], [-1.42, 4.25, 11.65], [-1.42, 2.47, 12.16], [-2.83, 5.41, 12.16], [-1.42, 0.68, 12.68], [-2.83, 4.94, 14.0], [-2.83, 3.15, 14.52], [-1.42, 0.21, 14.52], [-2.83, 1.36, 15.04], [-1.42, 5.62, 16.36], [-1.42, 3.83, 16.88], [-2.83, 0.89, 16.88], [-1.42, 2.04, 17.4], [-2.83, 0.42, 18.72], [-2.83, 4.51, 19.24], [-1.42, 1.57, 19.24], [-2.85, 2.73, 19.77], [-1.43, 1.1, 21.06], [-1.43, 5.21, 21.61], [-2.85, 2.26, 21.61], [-1.43, 3.41, 22.08], [-2.8, 1.77, 23.46], [-2.82, 5.78, 23.91], [-1.37, 2.92, 23.88], [-2.73, 3.93, 24.74], [-7.09, 2.82, 6.96], [-7.09, 1.03, 7.45], [-0.0, 3.79, 7.52], [-7.09, 5.09, 7.87], [-0.0, 3.54, 9.36], [-8.5, 1.75, 9.83], [-7.09, 4.71, 9.8], [-0.0, 5.85, 10.31], [-7.09, 4.25, 11.65], [-7.09, 2.47, 12.16], [0.0, 5.41, 12.16], [-7.09, 0.68, 12.68], [-8.5, 4.94, 14.0], [0.0, 3.15, 14.52], [-7.09, 0.21, 14.52], [0.0, 1.36, 15.04], [-7.09, 5.62, 16.36], [-7.09, 3.83, 16.88], [-8.5, 0.89, 16.88], [-7.09, 2.04, 17.4], [0.0, 0.42, 18.72], [0.0, 4.51, 19.24], [-7.09, 1.57, 19.24], [-8.5, 2.73, 19.74], [-7.07, 1.1, 21.06], [-7.08, 5.21, 21.61], [-8.5, 2.25, 21.56], [-7.07, 3.41, 22.08], [-8.5, 1.72, 23.33], [-8.5, 5.74, 23.83], [-7.13, 2.92, 23.89], [-8.5, 3.93, 24.43], [-2.13, 5.43, 48.21], [-4.26, 0.79, 49.07], [-4.24, 1.93, 46.65], [-2.12, 3.48, 46.46], [-2.12, 4.93, 44.25], [-4.25, 0.58, 44.33], [-4.24, 1.96, 42.06], [-2.12, 3.48, 42.06], [-2.12, 4.9, 39.82], [-4.25, 0.54, 39.82], [-4.24, 1.96, 37.58], [-2.12, 3.48, 37.58], [-2.12, 4.9, 35.34], [-4.25, 0.54, 35.34], [-4.24, 1.96, 33.09], [-2.12, 3.48, 33.09], [-2.1, 4.88, 30.83], [-4.24, 0.5, 30.89], [-4.25, 1.94, 28.7], [-2.14, 3.48, 28.57], [-2.24, 4.91, 26.31], [-4.25, 0.8, 26.32], [-6.38, 5.43, 48.21], [-8.51, 0.79, 49.07], [-8.5, 1.93, 46.65], [-6.37, 3.48, 46.46], [-6.37, 4.93, 44.25], [-8.5, 0.58, 44.33], [-8.5, 1.96, 42.06], [-6.37, 3.48, 42.06], [-6.37, 4.9, 39.82], [-8.5, 0.54, 39.82], [-8.5, 1.96, 37.58], [-6.37, 3.48, 37.58], [-6.37, 4.9, 35.34], [-8.5, 0.54, 35.34], [-8.5, 1.96, 33.09], [-6.37, 3.48, 33.09], [-6.39, 4.88, 30.83], [-8.5, 0.56, 30.86], [-8.5, 1.95, 28.61], [-6.35, 3.48, 28.57], [-6.25, 4.91, 26.32], [-8.5, 0.55, 26.39]], "largest_force_eV_per_A": 0.052}, "run_times": ["structure search with the learned potential PET-MAD and D3 (140 atoms): 366 s on 16 vCPUs (Intel Xeon).", "r²SCAN+rVV10 potentials and edges of a bulk crystal in our DFT code, 2 runs (2 to 4 atoms): 5 to 8 s each on 16 vCPUs (AMD EPYC).", "HSE06 band edges of a bulk crystal in our DFT code, 2 runs (2 to 4 atoms): 6 to 15 s each on 16 vCPUs (AMD EPYC).", "r²SCAN+rVV10 relaxation of a slab in our DFT code, 3 runs (44 to 140 atoms): 42 to 297 s each on 16 vCPUs (AMD EPYC).", "r²SCAN+rVV10 single point of a slab in our DFT code, 3 runs (44 to 140 atoms): 38 to 182 s each on 16 vCPUs (AMD EPYC, Intel Xeon)."]}